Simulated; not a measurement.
{"material": "P6₃/mmc Tc(0001) on Pnma Cd₂GeAs₄(100)", "family": "metals on semiconductors and insulators", "design": {"substrate": "Cd2GeAs4", "film": "Tc", "fit": 1}, "method": "One abrupt interface between two stoichiometric slabs in vacuum, at 0 K, with the film strained to the substrate. Indices are on the axes of each space group's standard setting. Each crystal was relaxed beforehand in r²SCAN+rVV10 in VASP. The learned potential PET-MAD ranked its faces and endings, and with D3 chose the arrangement, and but for magnetic metals and some other magnets set the film's thinning and inner displacements and each slab's far face, which DFT holds as they are. r²SCAN+rVV10 in our DFT code (PAW, 480 eV, dipole correction) relaxed up to 6 Å on each side of the interface, and the same atoms of each slab alone, for up to three pairs of endings. The values are those of the pair with the highest work of separation less the cost of its two cuts, which is the potential's less what the bare slabs gain in DFT. Band edges are those of the unstrained bulk crystals in HSE06, plus any spin–orbit shift, lined up by the atoms' potentials in each slab's middle, and followed to the interface along any field there. The spin–orbit shifts of Cd₂GeAs₄ are from r²SCAN in VASP.", "check_against_measurements": {"summary": "The barriers were compared with published measurements on 249 pairs, whatever face was measured and with a pair's two barriers related by its measured gap, and were 0.45 eV off for electrons and 0.53 for holes (root mean square), with the largest misses on wide gaps. Their differences between two substrates under one metal beat predicting none, though for electrons only narrowly without the gaps of over 5 eV, but those between two metals on one substrate didn't: they were 0.44 eV off against 0.38, though 70% of those measured at 0.2 eV or more had the right sign. The works were compared with those of 62 pairs, mostly from liquid drops on ceramics or glass and then raised by 28% (the median by which the solid metals' calculated surface energies exceed their liquids' measured surface tensions), and were 0.76 J/m² too high on average, most of all on nitrides, SiC and diamond, and their differences were worse than predicting none (1.04 against 0.54 J/m²). The dipole is unchecked. Where two metals' barriers were calculated to differ by 0.65 eV or more, the measured difference was typically a third of that, so a ranking of metals is the calculation's, and may not hold in real contacts. The 25 electron barriers that were calculated at 0.6 eV or less, with 1.5 eV or more for holes, were 0.5 eV too low on average. About a fifth of the library was added after this comparison: most of its magnets, ordered alloys and semimetals, every crystal of over 24 atoms, and those with Pr, Nd or a noble gas. Eleven electron barriers with those metals, seven of them Cr's, were then 0.77 eV off, or 0.43 without Cr on BN, which was 2.2 eV too low. Three more were stopped unfinished.", "properties": {"electron barrier": {"bar": "missed, with an error in a change of substrate of 0.63 eV, against a bar of 0.40 and 1.31 for predicting no change", "least_change_taken_as_resolved": "0.65 eV"}, "hole barrier": {"bar": "missed, with an error in a change of substrate of 0.80 eV, against a bar of 0.40 and 1.71 for predicting no change", "least_change_taken_as_resolved": "0.8 eV"}}, "failed": {"a barrier's change between two metals on one substrate": "an error of 0.44 eV, against a bar of 0.40 and 0.38 for predicting no change", "work of separation": "an error in a change of 1.04 J/m², against a bar of 0.45 and 0.54 for predicting no change"}}, "known_limit": "Against measurements of liquid metals on crystals with a gap, this method's works of separation did worse than predicting no change. They are those of ideal, clean faces, and can be many times the measured ones, above all on diamond, SiC and nitrides.", "warnings": ["Only those faces of Cd₂GeAs₄ that have small cells were tried, so it may have one of lower energy.", "Nothing tests how far the two crystals would react in time, or whether this interface could be grown. Other faces, endings or oxygen contents can give very different values."], "caution": "Some of these results are doubtful; see the notes after them.", "substrate": {"formula": "Cd2GeAs4", "space_group": "Pnma", "lattice_lengths_A": [7.23, 7.416, 12.73], "face": "(100)", "cells_in_the_ending": 1, "outer_planes_before_relaxing": "Cd₂GeAs₂, As₂ at 0.5 Å, GeAs₂ at 1.2 Å, Cd₂As₂ at 1.5 Å", "on_the_relaxed_bare_face": "each element's outermost atom lies at a depth of 0.0 Å for As, 0.3 Å for Ge and 1.0 Å for Cd", "hse06_gap_eV": 0.73, "r2scan_rvv10_gap_without_spin_orbit_coupling_eV": 0.57, "spin_orbit_coupling_included": true, "bare_ionisation_energy_eV": 5.1, "bare_electron_affinity_eV": 4.37}, "film": {"formula": "Tc", "space_group": "P6_3/mmc", "lattice_lengths_A": [2.733, 2.733, 4.377], "face": "(0001)", "cells_in_the_ending": 1, "outer_planes_before_relaxing": "Tc, Tc at 2.2 Å", "note": "The lattice lengths are the unstrained crystal's, and the bare levels the strained film's.", "bare_work_function_eV": 4.68}, "fit": "14 cells of Tc(0001) on 1 of Cd₂GeAs₄(100), with [5-4-10] along [010], in 94.4 Å² and 182 atoms; the film is strained by +2.5% and +1.6% in the plane and −1.1% along its normal", "values": {"electron_barrier_eV": 0.66, "hole_barrier_eV": 0.07, "work_of_separation_J_per_m2": 2.57, "shortest_distance_across_A": 2.44, "interface_dipole_eV": -0.35}, "standard_errors": {"electron_barrier_eV": 0.2, "hole_barrier_eV": 0.2, "interface_dipole_eV": 0.2}, "definitions": {"electron_barrier_eV": "The substrate's conduction edge less the Fermi level.", "hole_barrier_eV": "The Fermi level less the substrate's valence edge.", "work_of_separation_J_per_m2": "The energy to part the interface into two relaxed slabs, with the film still strained.", "shortest_distance_across_A": "The shortest distance between an atom of the substrate and one of the film.", "interface_dipole_eV": "How far joining raises the film's levels against the substrate's, from where a common vacuum level puts them.", "standard_errors": "Rough allowances for tied endings, a field in a slab, charge in r²SCAN's bands or a semimetal's gap on the k-mesh. They aren't statistical, and leave out the method's own error."}, "search": ["the learned potential PET-MAD, with D3's dispersion, relaxed 32 placings, and has a work of separation of 2.56 J/m² for this one", "Cd₂GeAs₄ ends, before relaxing and in one cell of its face, in Cd₂GeAs₂, As₂ at 0.5 Å, GeAs₂ at 1.2 Å, Cd₂As₂ at 1.5 Å", "Tc ends, before relaxing and in one cell of its face, in Tc, Tc at 2.2 Å"], "other_endings": [], "bonding": "shortest distance across 2.44 Å (Tc–As, the film's atom first); contacts within 1.17 times their covalent radii and 0.7 Å of both atoms' shortest: Tc–As 16.9 per nm² at 2.44–3.06 Å, Tc–Ge 3.2 per nm² at 2.52–2.99 Å, Tc–Cd 9.5 per nm² at 2.75–3.16 Å", "structure": {"cell_A": [[7.416, 0.0, 0.0], [0.0, 12.73, 0.0], [0.0, 0.0, 50.4]], "symbols": "As As Cd Cd Ge As As As As Ge Cd Cd As As As As Cd Cd Ge As As As As Ge Cd Cd As As As As Cd Cd Ge As As As As Ge Cd Cd As As As As Cd Cd Ge As As As As Ge Cd Cd As As As As Cd Cd Ge As As As As Ge Cd Cd As As As As Cd Cd Ge As As As As Ge Cd Cd As As As As Cd Cd Ge As As As As Ge Cd Cd As As Tc Tc Tc Tc Tc Tc Tc Tc Tc Tc Tc Tc Tc Tc Tc Tc Tc Tc Tc Tc Tc Tc Tc Tc Tc Tc Tc Tc Tc Tc Tc Tc Tc Tc Tc Tc Tc Tc Tc Tc Tc Tc Tc Tc Tc Tc Tc Tc Tc Tc Tc Tc Tc Tc Tc Tc Tc Tc Tc Tc Tc Tc Tc Tc Tc Tc Tc Tc Tc Tc Tc Tc Tc Tc Tc Tc Tc Tc Tc Tc Tc Tc Tc Tc", "substrate_atoms": 98, "positions_from_the_learned_potential_A": [[1.86, 5.37, 7.41], [1.85, 12.38, 7.12], [0.33, 1.64, 8.02], [3.38, 1.64, 8.03], [5.56, 5.44, 7.29], [3.79, 8.62, 7.73], [7.34, 8.62, 7.73], [3.71, 4.21, 8.49], [7.41, 4.22, 8.49], [1.86, 7.5, 8.7], [0.1, 11.1, 8.76], [3.6, 11.1, 8.77], [5.57, 0.37, 8.9], [5.56, 7.47, 8.92], [1.85, 0.99, 10.98], [1.86, 6.88, 11.08], [0.18, 4.73, 11.07], [3.53, 4.73, 11.07], [5.56, 1.03, 11.2], [3.79, 10.51, 11.43], [7.33, 10.51, 11.44], [3.61, 2.23, 12.1], [0.1, 2.23, 12.1], [1.85, 11.68, 12.35], [7.23, 8.02, 12.44], [3.9, 8.02, 12.44], [5.56, 5.85, 12.45], [5.56, 11.75, 12.6], [1.85, 5.38, 14.56], [1.85, 12.22, 14.71], [0.19, 1.66, 14.72], [3.52, 1.66, 14.72], [5.56, 5.31, 14.81], [3.81, 8.59, 15.06], [7.32, 8.59, 15.06], [3.61, 4.14, 15.71], [0.1, 4.14, 15.71], [1.85, 7.42, 15.96], [7.23, 11.07, 16.05], [3.9, 11.07, 16.05], [5.56, 0.51, 16.06], [5.56, 7.35, 16.21], [1.85, 0.98, 18.17], [1.85, 6.88, 18.33], [0.19, 4.71, 18.34], [3.52, 4.71, 18.34], [5.56, 1.05, 18.43], [3.81, 10.5, 18.68], [7.32, 10.5, 18.68], [3.61, 2.23, 19.33], [0.1, 2.23, 19.33], [1.85, 11.68, 19.58], [7.23, 8.02, 19.67], [3.9, 8.02, 19.67], [5.56, 5.85, 19.68], [5.56, 11.75, 19.83], [1.85, 5.38, 21.79], [1.85, 12.22, 21.94], [0.19, 1.66, 21.95], [3.52, 1.66, 21.95], [5.56, 5.31, 22.04], [3.81, 8.59, 22.29], [7.32, 8.59, 22.29], [3.61, 4.14, 22.94], [0.1, 4.14, 22.94], [1.85, 7.42, 23.19], [7.23, 11.07, 23.28], [3.9, 11.07, 23.28], [5.56, 0.51, 23.29], [5.56, 7.35, 23.45], [1.85, 0.98, 25.4], [1.85, 6.88, 25.56], [0.19, 4.71, 25.57], [3.52, 4.71, 25.57], [5.56, 1.05, 25.66], [3.81, 10.5, 25.91], [7.32, 10.5, 25.91], [3.64, 2.24, 26.54], [0.08, 2.2, 26.68], [1.83, 11.68, 26.7], [0.03, 8.16, 27.33], [3.96, 7.99, 26.86], [5.72, 6.02, 27.01], [5.56, 11.76, 27.05], [1.02, 4.63, 29.43], [1.79, 12.34, 28.98], [7.38, 1.36, 30.03], [3.74, 1.47, 29.04], [4.57, 4.92, 28.85], [2.23, 8.33, 28.84], [6.66, 8.44, 30.61], [2.33, 3.0, 30.73], [6.3, 4.02, 30.56], [1.61, 6.74, 30.57], [0.01, 10.99, 30.22], [3.06, 10.31, 30.27], [4.99, 12.44, 30.68], [4.31, 6.58, 30.7], [0.29, 11.44, 43.28], [6.63, 12.65, 41.22], [0.28, 11.44, 39.05], [6.63, 12.65, 36.93], [0.29, 11.44, 34.75], [6.66, 12.65, 32.58], [2.41, 0.53, 43.28], [1.33, 1.74, 41.22], [2.4, 0.53, 39.05], [1.34, 1.75, 36.91], [2.41, 0.54, 34.75], [1.34, 1.66, 32.64], [5.06, 12.35, 43.28], [3.98, 0.83, 41.22], [5.05, 12.35, 39.05], [3.99, 0.82, 36.93], [5.06, 12.36, 34.7], [3.98, 0.86, 32.67], [1.88, 3.26, 43.28], [0.8, 4.46, 41.22], [1.87, 3.25, 39.05], [0.8, 4.44, 36.92], [1.86, 3.29, 34.65], [0.85, 4.5, 32.39], [4.53, 2.35, 43.28], [3.45, 3.55, 41.22], [4.52, 2.35, 39.05], [3.44, 3.55, 36.91], [4.58, 2.34, 34.76], [3.58, 3.58, 32.73], [7.17, 1.44, 43.28], [6.1, 2.64, 41.22], [7.17, 1.44, 39.05], [6.12, 2.66, 36.92], [7.18, 1.43, 34.74], [6.13, 2.6, 32.62], [1.35, 5.99, 43.28], [0.27, 7.19, 41.22], [1.34, 5.98, 39.05], [0.26, 7.18, 36.92], [1.29, 5.94, 34.72], [0.25, 7.25, 32.61], [4.0, 5.08, 43.28], [2.92, 6.28, 41.22], [3.99, 5.07, 39.05], [2.9, 6.28, 36.91], [4.04, 5.1, 34.79], [2.94, 6.3, 32.74], [6.64, 4.17, 43.28], [5.57, 5.37, 41.22], [6.64, 4.16, 39.05], [5.6, 5.37, 36.92], [6.69, 4.15, 34.64], [5.55, 5.39, 32.59], [0.82, 8.72, 43.28], [7.16, 9.92, 41.22], [0.81, 8.71, 39.05], [7.15, 9.92, 36.93], [0.8, 8.69, 34.75], [7.12, 9.88, 32.72], [3.47, 7.81, 43.28], [2.39, 9.01, 41.22], [3.46, 7.8, 39.05], [2.39, 9.02, 36.93], [3.47, 7.81, 34.78], [2.4, 8.99, 32.76], [6.12, 6.9, 43.28], [5.04, 8.1, 41.22], [6.11, 6.89, 39.05], [5.05, 8.09, 36.94], [6.07, 6.93, 34.67], [5.04, 8.12, 32.52], [2.94, 10.54, 43.28], [1.86, 11.74, 41.22], [2.93, 10.53, 39.05], [1.86, 11.74, 36.94], [2.94, 10.55, 34.72], [1.83, 11.75, 32.71], [5.59, 9.63, 43.28], [4.51, 10.83, 41.22], [5.58, 9.62, 39.05], [4.51, 10.83, 36.93], [5.54, 9.62, 34.75], [4.5, 10.83, 32.62]], "relaxed_positions_A": [[1.86, 5.37, 7.41], [1.85, 12.38, 7.12], [0.33, 1.64, 8.02], [3.38, 1.64, 8.03], [5.56, 5.44, 7.29], [3.79, 8.62, 7.73], [7.34, 8.62, 7.73], [3.71, 4.21, 8.49], [7.41, 4.22, 8.49], [1.86, 7.5, 8.7], [0.1, 11.1, 8.76], [3.6, 11.1, 8.77], [5.57, 0.37, 8.9], [5.56, 7.47, 8.92], [1.85, 0.99, 10.98], [1.86, 6.88, 11.08], [0.18, 4.73, 11.07], [3.53, 4.73, 11.07], [5.56, 1.03, 11.2], [3.79, 10.51, 11.43], [7.33, 10.51, 11.44], [3.61, 2.23, 12.1], [0.1, 2.23, 12.1], [1.85, 11.68, 12.35], [7.23, 8.02, 12.44], [3.9, 8.02, 12.44], [5.56, 5.85, 12.45], [5.56, 11.75, 12.6], [1.85, 5.38, 14.56], [1.85, 12.22, 14.71], [0.19, 1.66, 14.72], [3.52, 1.66, 14.72], [5.56, 5.31, 14.81], [3.81, 8.59, 15.06], [7.32, 8.59, 15.06], [3.61, 4.14, 15.71], [0.1, 4.14, 15.71], [1.85, 7.42, 15.96], [7.23, 11.07, 16.05], [3.9, 11.07, 16.05], [5.56, 0.51, 16.06], [5.56, 7.35, 16.21], [1.85, 0.98, 18.17], [1.85, 6.88, 18.33], [0.19, 4.71, 18.34], [3.52, 4.71, 18.34], [5.56, 1.05, 18.43], [3.81, 10.5, 18.68], [7.32, 10.5, 18.68], [3.61, 2.23, 19.33], [0.1, 2.23, 19.33], [1.85, 11.68, 19.58], [7.23, 8.02, 19.67], [3.9, 8.02, 19.67], [5.56, 5.85, 19.68], [5.56, 11.75, 19.83], [1.85, 5.38, 21.79], [1.85, 12.22, 21.94], [0.19, 1.66, 21.95], [3.52, 1.66, 21.95], [5.56, 5.31, 22.04], [3.81, 8.59, 22.29], [7.32, 8.59, 22.29], [3.61, 4.14, 22.94], [0.1, 4.14, 22.94], [1.85, 7.42, 23.19], [7.23, 11.07, 23.28], [3.9, 11.07, 23.28], [5.56, 0.51, 23.29], [5.56, 7.35, 23.45], [1.85, 0.98, 25.4], [1.85, 6.88, 25.56], [0.19, 4.71, 25.57], [3.52, 4.71, 25.57], [5.56, 1.05, 25.66], [3.81, 10.5, 25.91], [7.32, 10.5, 25.91], [3.63, 2.24, 26.56], [0.09, 2.2, 26.68], [1.84, 11.67, 26.73], [0.04, 8.15, 27.27], [3.96, 7.99, 26.84], [5.72, 6.02, 27.05], [5.56, 11.75, 27.05], [0.94, 4.62, 29.43], [1.82, 12.36, 28.98], [7.37, 1.38, 30.03], [3.8, 1.46, 29.1], [4.5, 4.92, 28.84], [2.21, 8.3, 28.89], [6.65, 8.43, 30.64], [2.27, 3.02, 30.74], [6.21, 4.0, 30.54], [1.57, 6.71, 30.6], [0.04, 10.97, 30.23], [3.12, 10.32, 30.24], [5.03, 12.38, 30.72], [4.33, 6.6, 30.7], [0.3, 11.45, 43.26], [6.64, 12.65, 41.21], [0.29, 11.44, 39.03], [6.61, 12.67, 36.94], [0.31, 11.45, 34.72], [6.69, 12.66, 32.62], [2.42, 0.54, 43.26], [1.35, 1.74, 41.21], [2.41, 0.53, 39.03], [1.33, 1.77, 36.94], [2.43, 0.53, 34.71], [1.34, 1.68, 32.65], [5.07, 12.36, 43.26], [3.99, 0.83, 41.21], [5.06, 12.35, 39.03], [3.97, 0.85, 36.93], [5.06, 12.35, 34.65], [3.96, 0.9, 32.64], [1.89, 3.27, 43.26], [0.82, 4.47, 41.21], [1.88, 3.26, 39.03], [0.8, 4.47, 36.92], [1.87, 3.26, 34.65], [0.82, 4.52, 32.49], [4.54, 2.36, 43.26], [3.46, 3.56, 41.21], [4.53, 2.35, 39.03], [3.44, 3.58, 36.93], [4.55, 2.32, 34.74], [3.57, 3.58, 32.72], [7.19, 1.45, 43.26], [6.11, 2.65, 41.21], [7.18, 1.44, 39.03], [6.09, 2.68, 36.93], [7.19, 1.43, 34.72], [6.12, 2.63, 32.64], [1.36, 5.99, 43.26], [0.29, 7.2, 41.21], [1.35, 5.99, 39.03], [0.26, 7.21, 36.93], [1.33, 5.95, 34.72], [0.25, 7.25, 32.68], [4.01, 5.08, 43.26], [2.94, 6.29, 41.21], [4.0, 5.08, 39.03], [2.9, 6.3, 36.94], [4.02, 5.08, 34.75], [2.94, 6.31, 32.73], [6.66, 4.18, 43.26], [5.58, 5.38, 41.21], [6.65, 4.17, 39.03], [5.58, 5.38, 36.94], [6.67, 4.14, 34.65], [5.56, 5.4, 32.6], [0.83, 8.72, 43.26], [7.17, 9.92, 41.21], [0.82, 8.72, 39.03], [7.15, 9.94, 36.94], [0.82, 8.71, 34.74], [7.14, 9.87, 32.72], [3.48, 7.81, 43.26], [2.41, 9.01, 41.21], [3.47, 7.81, 39.03], [2.39, 9.03, 36.96], [3.47, 7.82, 34.72], [2.39, 9.03, 32.71], [6.13, 6.9, 43.26], [5.05, 8.11, 41.21], [6.12, 6.9, 39.03], [5.04, 8.12, 36.96], [6.1, 6.9, 34.7], [5.04, 8.1, 32.59], [2.95, 10.54, 43.26], [1.88, 11.74, 41.21], [2.94, 10.53, 39.03], [1.85, 11.75, 36.96], [2.93, 10.55, 34.7], [1.84, 11.76, 32.67], [5.6, 9.63, 43.26], [4.52, 10.83, 41.21], [5.59, 9.63, 39.03], [4.5, 10.85, 36.94], [5.58, 9.63, 34.74], [4.48, 10.8, 32.66]], "largest_force_eV_per_A": 0.034}, "notes_on_the_results": {"warnings": ["Alone, the slab of Cd₂GeAs₄ has states deep in its gap, as a face that isn't fully reconstructed does. Its bare levels, the dipole and the work may therefore be far from a real surface's, and so may the line-up where the crystals hardly bond.", "The Fermi level has reached r²SCAN's own valence band, whose carriers hold it back, so the barriers are less sure. The edges are read just behind the relaxed atoms.", "The joined cell has rearranged, moving an atom of As in Cd₂GeAs₄ by 1.8 Å, and another search could end elsewhere.", "The comparison with measurements had no search of the whole zone, and took every spin–orbit shift from r²SCAN, so it doesn't test how the edges of Cd₂GeAs₄ are found here."]}, "run_times": ["structure search with the learned potential PET-MAD and D3 (182 atoms): 409 s on 16 vCPUs (AMD EPYC).", "r²SCAN+rVV10 potentials and edges of a bulk crystal in our DFT code (28 atoms): 20 s on 16 vCPUs (AMD EPYC).", "HSE06 band edges of a bulk crystal in our DFT code (28 atoms): 53 s on 60 vCPUs (AMD EPYC).", "r²SCAN+rVV10 relaxation of a slab in our DFT code, 3 runs (84 to 182 atoms): 116 to 897 s each on 16 vCPUs (AMD EPYC, Intel Xeon).", "r²SCAN+rVV10 single point of a slab in our DFT code (182 atoms): 408 s on 60 vCPUs (Intel Xeon).", "r²SCAN+rVV10 single point of a slab in our DFT code, 2 runs (84 to 98 atoms): 120 to 298 s each on 16 vCPUs (AMD EPYC, Intel Xeon).", "HSE06 band edges of Cd₂GeAs₄, at listed points and over the zone, in our DFT code (28 atoms): 30 s on 16 vCPUs (AMD EPYC)."]}